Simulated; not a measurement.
{"subject": "A substitution in water: the Ge–F bond of Ge(OH)₃–F, attacked in water by HF₂⁻, with 3 further water molecules", "context": "The molecule can be a dissolved product of etching. The etchant is met in buffered and dilute HF. Clusters and etchants are crossed systematically, so this needn't be a workable etch, and one step's rate isn't a film's etch rate.", "cluster_smiles": "[OH][Ge:1]([OH])([OH])[F:2]", "etchant_smiles": "[F-:3].F", "numbered_atoms": "1 is the centre, 2 leaves it, and 3 or an atom like it attacks. Protons on N, O, S and halogens are free to move, so the names are of the starting forms.", "total_charge": -1, "method": {"search": "A learned potential (OrbMol-v2), with a correction for the solvent that we fitted to DFT, searched at random for the complexes, intermediates and saddles, with protons passing directly or by way of the other molecules. It kept only paths on which the named etchant breaks the named bond, though a water may bind the centre too, and which leave the cluster's other bonds whole. So an attack by another of the molecules, on another bond or on a capping group may be faster. Most of that search ran on a quicker network that we taught to copy the potential, which then refined the lowest. All structures are closed shells, so no path by way of radicals, or of the solid's own electrons and holes, was searched.", "structures_and_vibrations": "B3LYP-D4 in PySCF, in a C-PCM continuum of water with SMD's radii (but at least 2 Å for metals), then converged the lowest candidates, followed each saddle downhill to both its ends by relaxations in short steps, and gave the vibrations, by differences of its forces. Its basis is def2-SVP on H to F, and def2-TZVP on heavier atoms without the main groups' f functions, with diffuse functions on N, chalcogens and halogens. Every structure, vibration and energy here is from DFT or beyond. ", "energies": "Final energies are single points by PySCF, in the def2-TZVPD basis with density fitting, in SMD's continuum of water at 25 °C, with SMD18's radii for Br and I and at least 2 Å for each metal. Elements past Kr have def2's scalar-relativistic core potentials, and there is no other relativity, no spin–orbit coupling and no counterpoise correction. The second continuum is C-PCM, with 1.2 times the van der Waals radii (1.32 Å for H, and at least 2.4 Å for metals) and no surface tensions. The values in a vacuum are on the same structures. There most ions with two or more negative charges don't bind their last electrons, which only the basis holds in.", "charges_and_bond_orders": "Charges, Wiberg's bond orders (both in intrinsic atomic orbitals) and frontier levels are ωB97M-V's in SMD. Atoms are numbered by their lines in that point's own structure, and angles are in degrees.", "free_energies": "A free energy adds to each method's energy the zero-point and thermal terms of a rigid rotor and harmonic oscillator, with Grimme's free-rotor entropy for soft modes, at 1 mol/L. Each state is the lowest arrangement that was found for it, with no symmetry number or entropy of conformers, so values are for one bond. Changes of conformer and of hydrogen bonds, the moves of protons away from an intermediate's centre or within the reactants' and products' complexes, and a metal's uptake of water are all taken to be fast.", "barriers_and_rates": "The barrier is the largest rise in free energy along the path, from the separate reactants, their complex, or any intermediate that is reached before that rise's top. B3LYP-D4, with estimated thermal terms, judges which minima off the path are so reached. But where such a minimum seemed deep enough to raise the barrier, and its way in lay within about 30 kJ/mol of that top, ωB97M-V at 25 °C settles it for all methods. Every method's barrier is along the path that is lowest by ωB97M-V, which needn't be its own lowest. Rates are Eyring's, with no tunnelling or recrossing. The continuum is that of pure water at 25 °C at every temperature, which is a rough stand-in for a hot or concentrated bath, and its own entropy is counted in the energy. Bringing molecules together costs a gas's entropy here, so a barrier from the separate reactants probably grows too fast with temperature, by roughly 15 kJ/mol in 100 K, and these rates give no reliable activation energy."}, "known_errors": "These calculations missed their check against measurements, in every method. On 31 measured rates of molecules in water, ωB97M-V's barriers are 13 kJ/mol (17%) off on average, which is over a hundredfold in rate. It orders 49 of 53 clearly different pairs of molecules' rates rightly, but its differences are about as far off as the measured ones are large. Against 19 etch rates of Si, Ge and their compounds, each taken as one site's barrier, it's 27 kJ/mol (30%) off, and orders only 16 of 21 clear pairs rightly, so it doesn't predict selectivities. Its 22 activation energies are 30 kJ/mol (51%) too low on average. No molecule tested an oxidation, fluoride's attack on Si, or any bond of Si or Ge but Si–O, and nothing tested HfO₂, ZrO₂, a low-k film or any III–V compound but AlN. In our own tests, three new searches in place of the one, with an earlier and less thorough way of following them up, moved 102 barriers by 4 kJ/mol (6%) on average, 13 of them by over 10, and by at most 26. Converging and vibrating the structures again in a triple-zeta basis on every atom moved 21 smaller cases' barriers by 1.2 kJ/mol (1.4%) on average, and by at most 4. The forces leave out the grid's response. Adding it, on a finer grid, moved 34 structures' free energies by 0.3 kJ/mol on average (0.4% of a typical barrier), and by at most 3.", "separate_reactants": {"about": "The zero of every level is the cluster alone at 1 mol/L, and the etchant together with its waters at 1 mol/L, each in the continuum. The etchant's waters are arranged as in a further search, for forms with fewer hydrogen bonds, whose softer vibrations lower the free energy. ", "cluster": {"centre": "Ge2", "centre's_charge": 1.87, "centre's_neighbours": [{"atoms": "Ge2–F5", "group": "F, which leaves", "length_ang": 1.766, "bond_order": 0.61, "charge": -0.58, "hydrogen_bonds_accepted": 0}, {"atoms": "Ge2–O1", "group": "OH", "length_ang": 1.754, "bond_order": 0.82, "charge": -0.86, "hydrogen_bonds_accepted": 0, "angle_from_the_leaving_atom": 110}, {"atoms": "Ge2–O3", "group": "OH", "length_ang": 1.759, "bond_order": 0.81, "charge": -0.86, "hydrogen_bonds_accepted": 0, "angle_from_the_leaving_atom": 108}, {"atoms": "Ge2–O4", "group": "OH", "length_ang": 1.763, "bond_order": 0.8, "charge": -0.86, "hydrogen_bonds_accepted": 0, "angle_from_the_leaving_atom": 107}], "highest_filled_eV": -11.936, "lowest_empty_eV": 0.411}, "etchant_with_its_waters": {"molecules": "HF₂⁻ + 3 H₂O", "highest_filled_eV": -11.33, "imaginary_modes_counted_as_real_per_cm": ["52i"]}}, "mechanism": "associative: the centre takes a new group, and the bond breaks afterwards", "lowest_path_found": [{"point": "the reactants' complex", "molecules": "GeH₃O₃F + HF₂⁻ + 3 H₂O", "free_energy_at_25_C_kJ_per_mol": {"ωB97M-V": 14.2, "PBE0-D3(BJ)": 8.4, "r²SCAN-D4": -1.0, "LC-ωPBE-D3(BJ)": 21.1, "ωB97M-V in C-PCM": 5.6}, "energy_without_thermal_terms_by_ωB97M-V_kJ_per_mol": -68.5, "centre": "Ge2", "centre's_charge": 1.83, "centre's_neighbours": [{"atoms": "Ge2–F5", "group": "F, which leaves", "length_ang": 1.761, "bond_order": 0.62, "charge": -0.58, "hydrogen_bonds_accepted": 0}, {"atoms": "Ge2–O1", "group": "OH", "length_ang": 1.764, "bond_order": 0.79, "charge": -0.87, "hydrogen_bonds_accepted": 1, "angle_from_the_leaving_atom": 107}, {"atoms": "Ge2–O3", "group": "OH", "length_ang": 1.762, "bond_order": 0.8, "charge": -0.89, "hydrogen_bonds_accepted": 0, "angle_from_the_leaving_atom": 104}, {"atoms": "Ge2–O4", "group": "OH", "length_ang": 1.759, "bond_order": 0.81, "charge": -0.89, "hydrogen_bonds_accepted": 0, "angle_from_the_leaving_atom": 103}]}, {"point": "saddle 1", "what": "Between the two ends of its descents, Ge2–F7 forms and H14 moves from F7 to F6.", "unstable_mode_per_cm": "45i", "that_mode_mostly_changes": ["Ge2–F7"], "free_energy_at_25_C_kJ_per_mol": {"ωB97M-V": 24.9, "PBE0-D3(BJ)": 24.5, "r²SCAN-D4": 11.5, "LC-ωPBE-D3(BJ)": 34.0, "ωB97M-V in C-PCM": 13.1}, "energy_without_thermal_terms_by_ωB97M-V_kJ_per_mol": -56.5, "centre": "Ge2", "centre's_charge": 1.81, "centre's_neighbours": [{"atoms": "Ge2–F5", "group": "F, which leaves", "length_ang": 1.778, "bond_order": 0.58, "charge": -0.6, "hydrogen_bonds_accepted": 0}, {"atoms": "Ge2–O1", "group": "OH", "length_ang": 1.765, "bond_order": 0.79, "charge": -0.86, "hydrogen_bonds_accepted": 1, "angle_from_the_leaving_atom": 99}, {"atoms": "Ge2–O3", "group": "OH", "length_ang": 1.771, "bond_order": 0.78, "charge": -0.87, "hydrogen_bonds_accepted": 0, "angle_from_the_leaving_atom": 97}, {"atoms": "Ge2–O4", "group": "OH", "length_ang": 1.757, "bond_order": 0.82, "charge": -0.89, "hydrogen_bonds_accepted": 0, "angle_from_the_leaving_atom": 102}, {"atoms": "Ge2–F7", "group": "FH", "length_ang": 2.614, "bond_order": 0.1, "charge": -0.6, "hydrogen_bonds_accepted": 0, "angle_from_the_leaving_atom": 171}], "other_changing_bonds": [{"atoms": "F6–H14", "length_ang": 1.198, "bond_order": 0.36}, {"atoms": "F7–H14", "length_ang": 1.093, "bond_order": 0.45}]}, {"point": "intermediate 1", "what": "an adduct", "molecules": "GeH₃O₃F₂⁻ + HF + 3 H₂O", "free_energy_at_25_C_kJ_per_mol": {"ωB97M-V": -4.6, "PBE0-D3(BJ)": -3.5, "r²SCAN-D4": -18.0, "LC-ωPBE-D3(BJ)": 4.8, "ωB97M-V in C-PCM": -16.5}, "energy_without_thermal_terms_by_ωB97M-V_kJ_per_mol": -94.6, "centre": "Ge2", "centre's_charge": 1.8, "centre's_neighbours": [{"atoms": "Ge2–F5", "group": "F, which leaves", "length_ang": 1.85, "bond_order": 0.47, "charge": -0.62, "hydrogen_bonds_accepted": 1}, {"atoms": "Ge2–O1", "group": "OH", "length_ang": 1.805, "bond_order": 0.7, "charge": -0.85, "hydrogen_bonds_accepted": 1, "angle_from_the_leaving_atom": 89}, {"atoms": "Ge2–O3", "group": "OH", "length_ang": 1.809, "bond_order": 0.69, "charge": -0.84, "hydrogen_bonds_accepted": 1, "angle_from_the_leaving_atom": 89}, {"atoms": "Ge2–O4", "group": "OH", "length_ang": 1.794, "bond_order": 0.74, "charge": -0.88, "hydrogen_bonds_accepted": 0, "angle_from_the_leaving_atom": 89}, {"atoms": "Ge2–F6", "group": "F", "length_ang": 1.867, "bond_order": 0.48, "charge": -0.65, "hydrogen_bonds_accepted": 0, "angle_from_the_leaving_atom": 180}]}, {"point": "saddle 2", "what": "Between the two ends of its descents, Ge2–F5 breaks and H14 moves from F6 to F5.", "unstable_mode_per_cm": "59i", "that_mode_mostly_changes": ["Ge2–F5"], "free_energy_at_25_C_kJ_per_mol": {"ωB97M-V": 20.2, "PBE0-D3(BJ)": 20.6, "r²SCAN-D4": 7.9, "LC-ωPBE-D3(BJ)": 30.1, "ωB97M-V in C-PCM": 7.8}, "energy_without_thermal_terms_by_ωB97M-V_kJ_per_mol": -59.3, "centre": "Ge2", "centre's_charge": 1.8, "centre's_neighbours": [{"atoms": "Ge2–F5", "group": "FH, which leaves", "length_ang": 2.473, "bond_order": 0.13, "charge": -0.6, "hydrogen_bonds_accepted": 0}, {"atoms": "Ge2–O1", "group": "OH", "length_ang": 1.778, "bond_order": 0.77, "charge": -0.88, "hydrogen_bonds_accepted": 0, "angle_from_the_leaving_atom": 75}, {"atoms": "Ge2–O3", "group": "OH", "length_ang": 1.761, "bond_order": 0.8, "charge": -0.89, "hydrogen_bonds_accepted": 0, "angle_from_the_leaving_atom": 86}, {"atoms": "Ge2–O4", "group": "OH", "length_ang": 1.759, "bond_order": 0.81, "charge": -0.89, "hydrogen_bonds_accepted": 0, "angle_from_the_leaving_atom": 85}, {"atoms": "Ge2–F7", "group": "F", "length_ang": 1.787, "bond_order": 0.57, "charge": -0.61, "hydrogen_bonds_accepted": 0, "angle_from_the_leaving_atom": 171}], "other_changing_bonds": [{"atoms": "F5–H14", "length_ang": 1.127, "bond_order": 0.42}, {"atoms": "F6–H14", "length_ang": 1.156, "bond_order": 0.4}]}, {"point": "the products' complex", "molecules": "GeH₃O₃F₂⁻ + HF + 3 H₂O", "free_energy_at_25_C_kJ_per_mol": {"ωB97M-V": -5.5, "PBE0-D3(BJ)": -3.8, "r²SCAN-D4": -16.9, "LC-ωPBE-D3(BJ)": 2.2, "ωB97M-V in C-PCM": -16.6}, "energy_without_thermal_terms_by_ωB97M-V_kJ_per_mol": -89.5, "centre": "Ge2", "centre's_charge": 1.81, "centre's_neighbours": [{"atoms": "Ge2–F5", "group": "FH, which leaves", "length_ang": 5.215, "bond_order": 0, "charge": -0.6, "hydrogen_bonds_accepted": 1}, {"atoms": "Ge2–O1", "group": "OH", "length_ang": 1.806, "bond_order": 0.7, "charge": -0.85, "hydrogen_bonds_accepted": 1}, {"atoms": "Ge2–O3", "group": "OH", "length_ang": 1.794, "bond_order": 0.74, "charge": -0.88, "hydrogen_bonds_accepted": 0}, {"atoms": "Ge2–O4", "group": "OH", "length_ang": 1.809, "bond_order": 0.69, "charge": -0.84, "hydrogen_bonds_accepted": 1}, {"atoms": "Ge2–F6", "group": "F", "length_ang": 1.849, "bond_order": 0.49, "charge": -0.65, "hydrogen_bonds_accepted": 0}, {"atoms": "Ge2–F7", "group": "F", "length_ang": 1.863, "bond_order": 0.47, "charge": -0.62, "hydrogen_bonds_accepted": 1}]}], "barrier": {"at_25_C_kJ_per_mol": {"ωB97M-V": 24.9, "PBE0-D3(BJ)": 24.5, "r²SCAN-D4": 25.9, "LC-ωPBE-D3(BJ)": 34.0, "ωB97M-V in C-PCM": 24.3}, "range_over_the_methods_kJ_per_mol": 9.7, "that_range_as_percent_of_ωB97M-V's_barrier": 39, "by_ωB97M-V_it_runs": "from the separate reactants to saddle 1", "its_parts_by_ωB97M-V_kJ_per_mol": {"energy_in_a_vacuum": -134.2, "the_continuum": 77.8, "zero_point_energy": 14.7, "thermal_enthalpy": -9.4, "minus_T_times_entropy": 76.1}, "the_same_rise_by_the_structures'_B3LYP-D4_kJ_per_mol": 22.0}, "rates": [{"celsius": 25, "barrier_by_ωB97M-V_kJ_per_mol": 24.9, "log10_of_the_rate_per_second_with_1_mol_per_L_of_etchant": {"ωB97M-V": 8.4, "PBE0-D3(BJ)": 8.5, "r²SCAN-D4": 8.3, "LC-ωPBE-D3(BJ)": 6.8, "ωB97M-V in C-PCM": 8.5}, "log10_of_the_dilute_rate_constant_from_the_separate_reactants_by_ωB97M-V_L_per_mol_s": 8.4}, {"celsius": 80, "barrier_by_ωB97M-V_kJ_per_mol": 38.1, "log10_of_the_rate_per_second_with_1_mol_per_L_of_etchant": {"ωB97M-V": 7.2, "PBE0-D3(BJ)": 7.3, "r²SCAN-D4": 9.1, "LC-ωPBE-D3(BJ)": 5.9, "ωB97M-V in C-PCM": 9.0}}], "ways_into_side_wells": [{"from": "intermediate 1", "to": "an adduct", "point": "saddle 3", "what": "Between the two ends of its descents, Ge2–F7 forms, H15 moves from F7 to O8, H17 moves from O8 to O9 and H20 moves from O9 to O4.", "unstable_mode_per_cm": "170i", "that_mode_mostly_changes": ["O8–H15", "F7–H15", "Ge2–F7"], "free_energy_at_25_C_kJ_per_mol": {"ωB97M-V": 30.1, "PBE0-D3(BJ)": 38.0, "r²SCAN-D4": 14.4, "LC-ωPBE-D3(BJ)": 43.7, "ωB97M-V in C-PCM": 27.0}, "energy_without_thermal_terms_by_ωB97M-V_kJ_per_mol": -48.6, "centre": "Ge2", "centre's_charge": 1.76, "centre's_neighbours": [{"atoms": "Ge2–F5", "group": "F, which leaves", "length_ang": 1.856, "bond_order": 0.49, "charge": -0.65, "hydrogen_bonds_accepted": 0}, {"atoms": "Ge2–O1", "group": "OH", "length_ang": 1.83, "bond_order": 0.66, "charge": -0.93, "hydrogen_bonds_accepted": 0, "angle_from_the_leaving_atom": 98}, {"atoms": "Ge2–O3", "group": "OH", "length_ang": 1.833, "bond_order": 0.68, "charge": -0.91, "hydrogen_bonds_accepted": 0, "angle_from_the_leaving_atom": 91}, {"atoms": "Ge2–O4", "group": "OH", "length_ang": 1.842, "bond_order": 0.65, "charge": -0.85, "hydrogen_bonds_accepted": 1, "angle_from_the_leaving_atom": 90}, {"atoms": "Ge2–F6", "group": "F", "length_ang": 1.858, "bond_order": 0.47, "charge": -0.61, "hydrogen_bonds_accepted": 1, "angle_from_the_leaving_atom": 166}, {"atoms": "Ge2–F7", "group": "FH", "length_ang": 2.277, "bond_order": 0.2, "charge": -0.56, "hydrogen_bonds_accepted": 0, "angle_from_the_leaving_atom": 82}], "other_changing_bonds": [{"atoms": "F7–H15", "length_ang": 1.121, "bond_order": 0.42}, {"atoms": "O8–H15", "length_ang": 1.232, "bond_order": 0.4}, {"atoms": "O8–H17", "length_ang": 1.023, "bond_order": 0.66}, {"atoms": "O9–H17", "length_ang": 1.567, "bond_order": 0.18}]}, {"from": "intermediate 1", "to": "an adduct", "point": "saddle 4", "what": "Between the two ends of its descents, Ge2–F7 forms and H20 moves from F7 to O9.", "unstable_mode_per_cm": "108i", "that_mode_mostly_changes": ["Ge2–F7", "O9–H20"], "free_energy_at_25_C_kJ_per_mol": {"ωB97M-V": 31.5, "PBE0-D3(BJ)": 39.4, "r²SCAN-D4": 17.0, "LC-ωPBE-D3(BJ)": 45.1, "ωB97M-V in C-PCM": 25.3}, "energy_without_thermal_terms_by_ωB97M-V_kJ_per_mol": -50.5, "centre": "Ge2", "centre's_charge": 1.77, "centre's_neighbours": [{"atoms": "Ge2–F5", "group": "F, which leaves", "length_ang": 1.856, "bond_order": 0.48, "charge": -0.6, "hydrogen_bonds_accepted": 1}, {"atoms": "Ge2–O1", "group": "OH", "length_ang": 1.845, "bond_order": 0.63, "charge": -0.86, "hydrogen_bonds_accepted": 1, "angle_from_the_leaving_atom": 86}, {"atoms": "Ge2–O3", "group": "OH", "length_ang": 1.82, "bond_order": 0.67, "charge": -0.92, "hydrogen_bonds_accepted": 0, "angle_from_the_leaving_atom": 95}, {"atoms": "Ge2–O4", "group": "OH", "length_ang": 1.832, "bond_order": 0.67, "charge": -0.92, "hydrogen_bonds_accepted": 0, "angle_from_the_leaving_atom": 166}, {"atoms": "Ge2–F6", "group": "F", "length_ang": 1.832, "bond_order": 0.52, "charge": -0.63, "hydrogen_bonds_accepted": 0, "angle_from_the_leaving_atom": 86}, {"atoms": "Ge2–F7", "group": "FH", "length_ang": 2.432, "bond_order": 0.15, "charge": -0.56, "hydrogen_bonds_accepted": 0, "angle_from_the_leaving_atom": 82}], "other_changing_bonds": [{"atoms": "F7–H20", "length_ang": 1.083, "bond_order": 0.47}, {"atoms": "O9–H20", "length_ang": 1.285, "bond_order": 0.36}]}, {"from": "an adduct", "to": "an adduct", "point": "saddle 5", "what": "Between the two ends of its descents, H12 moves from O10 to O8 and H17 moves from O8 to O1.", "unstable_mode_per_cm": "642i", "that_mode_mostly_changes": ["O10–H12", "O8–H12"], "free_energy_at_25_C_kJ_per_mol": {"ωB97M-V": 24.2, "PBE0-D3(BJ)": 30.1, "r²SCAN-D4": 2.3, "LC-ωPBE-D3(BJ)": 36.0, "ωB97M-V in C-PCM": 27.4}, "energy_without_thermal_terms_by_ωB97M-V_kJ_per_mol": -60.4, "centre": "Ge2", "centre's_charge": 1.76, "centre's_neighbours": [{"atoms": "Ge2–F5", "group": "F, which leaves", "length_ang": 1.919, "bond_order": 0.42, "charge": -0.61, "hydrogen_bonds_accepted": 1}, {"atoms": "Ge2–O1", "group": "OH", "length_ang": 1.898, "bond_order": 0.54, "charge": -0.85, "hydrogen_bonds_accepted": 1, "angle_from_the_leaving_atom": 90}, {"atoms": "Ge2–O3", "group": "OH", "length_ang": 1.862, "bond_order": 0.62, "charge": -0.94, "hydrogen_bonds_accepted": 0, "angle_from_the_leaving_atom": 88}, {"atoms": "Ge2–O4", "group": "OH", "length_ang": 1.855, "bond_order": 0.62, "charge": -0.94, "hydrogen_bonds_accepted": 0, "angle_from_the_leaving_atom": 177}, {"atoms": "Ge2–F6", "group": "F", "length_ang": 1.86, "bond_order": 0.49, "charge": -0.65, "hydrogen_bonds_accepted": 0, "angle_from_the_leaving_atom": 86}, {"atoms": "Ge2–F7", "group": "F", "length_ang": 1.884, "bond_order": 0.45, "charge": -0.62, "hydrogen_bonds_accepted": 1, "angle_from_the_leaving_atom": 86}], "other_changing_bonds": [{"atoms": "O1–H17", "length_ang": 1.473, "bond_order": 0.22}, {"atoms": "O8–H12", "length_ang": 1.203, "bond_order": 0.43}, {"atoms": "O8–H17", "length_ang": 1.048, "bond_order": 0.62}, {"atoms": "O10–H12", "length_ang": 1.217, "bond_order": 0.41}]}], "other_saddles_or_held_points": {"about": "These are the structures' own B3LYP-D4 energies, with no thermal terms, above the reactants' complex. None is on the paths above.", "list": [{"between": ["the products' complex", "an adduct"], "is_a_saddle": true, "energy_kJ_per_mol": 30.0, "changing_bonds_ang": ["Ge–F 2.38", "F–H 1.11", "O–H 1.24"]}]}, "starts_in_the_search": 9422, "series": ["Ge(OH)₃ bound to a bridge or a halogen, in which what changes is the group that leaves", "Ge(OH)₃–F with each etchant"], "structures_ang": {"the separate cluster": ["O -1.781 -0.289 -0.417", "Ge -0.062 -0.138 -0.096", "O 0.201 -1.161 1.311", "O 0.400 1.558 0.034", "F 0.855 -0.821 -1.442", "H -2.091 0.292 -1.131", "H 1.116 -1.128 1.640", "H 1.362 1.688 0.101"], "the reactants' complex": ["O -0.947 1.489 -0.605", "Ge -1.233 1.152 1.104", "O -1.691 -0.516 1.437", "O 0.054 1.811 2.105", "F -2.648 2.077 1.595", "F 0.688 -1.909 -1.299", "F 0.427 -2.061 0.969", "O -1.558 -0.624 -2.126", "O 2.080 0.124 1.516", "O 1.756 0.675 -1.209", "H -1.262 0.743 -1.195", "H -0.931 -1.136 1.286", "H 0.873 1.250 1.982", "H 0.565 -2.008 -0.185", "H -1.505 -0.449 -3.078", "H -0.758 -1.159 -1.917", "H 2.133 0.375 0.564", "H 1.570 -0.712 1.488", "H 1.484 -0.250 -1.381", "H 0.902 1.129 -1.053"], "saddle 1": ["O -1.348 0.512 -0.489", "Ge -1.503 -0.238 1.101", "O -2.451 -1.728 1.238", "O -0.160 -0.063 2.220", "F -2.713 0.865 1.795", "F 1.962 -1.416 -0.715", "F -0.002 -2.172 0.187", "O 0.261 -0.310 -2.465", "O 2.025 0.760 0.905", "O 0.468 2.656 -0.435", "H -0.778 0.065 -1.176", "H -1.915 -2.475 0.919", "H 0.681 0.232 1.759", "H 0.951 -1.839 -0.230", "H 1.003 -0.721 -1.962", "H -0.085 -1.021 -3.025", "H 1.590 1.486 0.400", "H 2.112 0.019 0.263", "H 0.184 3.367 0.160", "H -0.284 2.022 -0.448"], "intermediate 1": ["O 1.815 -0.887 0.460", "Ge 0.334 -1.099 1.470", "O -1.274 -1.226 0.652", "O 0.436 -1.076 3.261", "F 0.133 0.739 1.495", "F 0.532 -2.956 1.431", "F -2.222 2.112 -1.613", "O 1.336 0.599 -1.845", "O 0.234 2.754 -0.361", "O -1.292 -0.084 -1.824", "H 2.202 -1.755 0.261", "H -1.508 -2.163 0.545", "H 0.553 -1.981 3.590", "H 0.187 2.086 0.355", "H 1.591 0.051 -1.066", "H -1.343 -0.520 -0.933", "H -0.646 2.706 -0.783", "H 1.099 1.464 -1.443", "H -0.319 0.094 -1.944", "H -1.846 1.142 -1.709"], "saddle 2": ["O -3.011 -1.955 -0.446", "Ge -1.985 -0.868 0.516", "O -1.812 0.794 -0.040", "O -0.714 -1.624 1.467", "F -0.593 -1.467 -1.438", "F 1.533 -0.678 -1.696", "F -3.205 -0.584 1.792", "O 1.799 -0.799 1.044", "O 0.548 1.721 -1.050", "O 1.522 1.930 1.518", "H -2.515 -2.244 -1.230", "H -0.942 1.042 -0.446", "H 0.214 -1.304 1.269", "H 0.461 -1.097 -1.585", "H 1.868 -0.784 0.066", "H 1.779 0.153 1.298", "H 0.465 2.362 -1.772", "H 1.021 0.941 -1.422", "H 2.354 2.424 1.567", "H 1.213 2.036 0.589"], "the products' complex": ["O 1.640 -0.367 1.582", "Ge 1.612 0.784 0.191", "O 3.070 1.037 -0.823", "O 0.058 1.618 -0.211", "F -3.033 -0.790 -1.581", "F 2.138 2.188 1.273", "F 1.064 -0.636 -0.883", "O -2.114 0.116 0.426", "O -0.739 -1.731 1.841", "O -0.643 -0.591 -3.038", "H 1.900 0.098 2.394", "H -0.019 -0.579 -2.284", "H 0.025 2.484 0.227", "H 3.076 0.400 -1.555", "H -1.682 -0.598 0.971", "H -2.633 -0.404 -0.691", "H -1.362 0.713 0.173", "H -0.981 -1.778 2.779", "H -1.519 -0.683 -2.615", "H 0.142 -1.282 1.822"], "saddle 3": ["O 2.147 0.824 -2.015", "Ge 1.092 1.123 -0.550", "O 2.368 1.672 0.646", "O -0.473 0.572 -1.348", "F 0.646 2.886 -0.916", "F 1.252 -0.581 0.173", "F -0.275 1.469 1.238", "O -1.828 -0.181 1.870", "O -2.024 -1.407 -0.389", "O 0.216 -3.051 -0.159", "H 3.068 1.033 -1.801", "H 0.672 -2.191 -0.019", "H -0.978 1.351 -1.627", "H 2.377 2.641 0.663", "H -1.025 0.694 1.542", "H -2.673 0.227 2.120", "H -1.998 -0.726 1.022", "H -1.378 -2.145 -0.310", "H 0.305 -3.522 0.683", "H -1.491 -0.688 -0.825"], "saddle 4": ["O -1.542 0.896 0.310", "Ge -0.633 -0.102 1.568", "O -0.588 1.009 3.009", "O -2.149 -1.045 1.981", "F 0.922 0.562 0.803", "F 0.419 -1.442 2.242", "F -0.495 -1.669 -0.288", "O -0.800 1.451 -2.208", "O 0.529 -0.855 -2.260", "O 2.804 -0.118 -1.003", "H -2.474 0.627 0.303", "H 2.217 0.116 -0.250", "H -1.920 -1.822 2.512", "H 0.161 1.621 2.945", "H 0.085 0.035 -2.373", "H -0.234 2.238 -2.196", "H -1.070 1.305 -1.259", "H 1.450 -0.640 -1.954", "H 3.350 -0.852 -0.680", "H -0.031 -1.315 -1.200"], "saddle 5": ["O -1.377 1.034 0.413", "Ge -0.664 -0.431 1.387", "O -0.540 0.530 2.978", "O -2.362 -1.075 1.765", "F 1.120 0.146 0.976", "F 0.121 -1.949 2.120", "F -0.619 -1.329 -0.268", "O -0.369 1.742 -1.784", "O 1.120 -1.759 -2.228", "O 1.783 0.699 -1.455", "H -1.462 1.789 1.015", "H 0.733 1.269 -1.689", "H -2.275 -1.910 2.247", "H 0.341 0.928 3.036", "H 0.474 -1.724 -1.481", "H -0.305 2.710 -1.815", "H -0.818 1.488 -0.872", "H 1.685 -0.205 -1.874", "H 1.665 0.505 -0.481", "H 1.749 -2.458 -1.992"]}, "run_times": ["search by a learned potential (OrbMol-v2) plus a model of solvation, 3 runs (12 to 20 atoms): 138 to 1,085 s each on 16 vCPUs (AMD EPYC).", "convergence of saddles, with the descents to their ends, by B3LYP-D4 in C-PCM water, in PySCF, 6 runs (20 atoms): 250 to 717 s each on 8 vCPUs (AMD EPYC, Intel Xeon).", "relaxation of the lowest candidates by B3LYP-D4 in C-PCM water, in PySCF, 3 runs (20 atoms): 204 to 321 s each on 8 vCPUs (AMD EPYC, Intel Xeon).", "vibrations by B3LYP-D4 in C-PCM water, in PySCF, 8 runs (20 atoms): 283 to 503 s each on 16 vCPUs (AMD EPYC).", "def2-TZVPD single points in PySCF, in four functionals in SMD water, and in ωB97M-V also in C-PCM and a vacuum, 13 runs (2 to 20 atoms): 11 to 855 s each on 4 vCPUs (AMD EPYC, Intel Xeon).", "search by a learned potential (OrbMol-v2) plus a model of solvation, 2 runs (2 to 8 atoms): 11 to 182 s each on 4 vCPUs (AMD EPYC).", "relaxation of the lowest candidates by B3LYP-D4 in C-PCM water, in PySCF, 6 runs (2 to 12 atoms): 12 to 130 s each on 4 vCPUs (AMD EPYC, Intel Xeon).", "vibrations by B3LYP-D4 in C-PCM water, in PySCF, 5 runs (2 to 12 atoms): 7 to 189 s each on 4 vCPUs (AMD EPYC, Intel Xeon)."]}